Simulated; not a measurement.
{"formula": "GdRuIrGe2", "space_group": "I-4m2", "property": "magnetic ground state among collinear orders", "method": {"name": "r²SCAN", "program": "dft", "known_error": "On compounds whose moments are Gd's in our tests, it told rightly whether a magnet has a net moment or is an antiferromagnet in 74 of 88, and gave a net moment to 14 of the 68 antiferromagnets. Its competing phases and elements may have used any of our builds. Put on one zero, their energies agreed within 0.13 meV per atom in nine of ten, but about one magnetic run in fifty ended in another state."}, "notes": ["The moments are spins alone, and a site's is that within a sphere whose radius is about 0.4 of its atom's shortest bond.", "The values with spin–orbit coupling rest on a further run, with no atom moved and the spins started along c. All the others leave it out.", "r²SCAN can choose the wrong magnetic order in a metal."], "caution": "Some of these results are doubtful; see the notes after them.", "values": {"magnetic_order": "antiferromagnetic", "kind_of_order_is_decided_in_this_method": false, "net_moment_μB_per_formula_unit": 0.0, "site_moments_μB": {"Gd": [7.09, -7.09], "Ru": [0.04, -0.04]}, "with_spin_orbit": {"sizes_of_spin_moments_μB": {"Gd": 7.07}}, "without_it_on_the_same_k_points": {"sizes_of_spin_moments_μB": {"Gd": 7.09}}, "list_of_orders": [{"order": "the ground state's order (spins opposed in half of the Gd–Gd pairs at 4.20 Å and half at 5.84 Å)", "energy_meV_per_magnetic_atom": -1.5}, {"order": "parallel spins", "energy_meV_per_magnetic_atom": 0}, {"order": "spins opposed in all of the Gd–Gd pairs at 4.20 Å and half at 5.84 Å", "energy_meV_per_magnetic_atom": 2.8}, {"order": "spins opposed in none of the Gd–Gd pairs at 4.20 Å and all at 5.84 Å", "energy_meV_per_magnetic_atom": 2.9}]}, "structure": {"cell": {"a": 4.202, "c": 10.046}, "sites": [["Gd", "2a", 0, 0, 0], ["Ru", "2c", 0, 0.5, 0.25], ["Ir", "2d", 0, 0.5, 0.75], ["Ge", "4e", 0, 0, 0.3732]], "relaxed_in": "r²SCAN", "starting_structure": "a guess, made by putting other elements into another crystal's structure, and relaxing or resizing it with learned potentials"}, "ground_state": {"method": "r²SCAN", "program": "dft", "energy_above_hull_meV_per_atom": 0}, "notes_on_the_results": {"notes": ["By their coarse meshes of k-points, the list's energies can be several meV off.", "The magnetic order is undecided, since the lowest states are too close to rank with confidence. One of them has a net moment of 7.2 μB per formula unit, and the values are for another. Spins are opposed in half of the Gd–Gd pairs at 4.20 Å and in half at 5.84 Å. The spins form alternating (101) layers, 3.9 Å apart.", "This is the lowest state found from four collinear starts. The list's distances and energies, per Gd, are from rougher runs with fewer k-points, on the structure relaxed from parallel spins. With the two compared states relaxed and with the full k-points, this state lies 1.8 meV per Gd below parallel spins."]}}